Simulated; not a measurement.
{"formula": "BaAgIn2Ge", "space_group": "I4mm", "property": "plasma frequency and Fermi velocity", "method": {"name": "r²SCAN", "program": "The DFT code and BoltzTraP2 26.3.1", "known_error": "In our tests on 28 metals, its plasma frequencies missed the measured ones by 13% in the median and were mostly too high, most of all in the magnets Fe and FeSn, at 1.7 and 2.6 times the measured."}, "notes": ["BoltzTraP2 interpolated the bands from 153 irreducible k-points. The sums over the Fermi surface are at 300 K, without spin–orbit coupling. The plasma frequency is Drude's, unscreened. All electrons are taken to have one mean free path λ, which isn't calculated. Correlations that make electrons heavier are left out."], "structure": {"cell": {"a": 4.671, "c": 12.051}, "sites": [["Ba", "2a", 0, 0, 0], ["Ag", "2a", 0, 0, 0.3832], ["In", "4b", 0, 0.5, 0.2481], ["Ge", "2a", 0, 0, 0.6023]], "relaxed_in": "r²SCAN", "starting_structure": "a guess, made by putting other elements into another crystal's structure, and relaxing or resizing it with learned potentials"}, "values": {"plasma_frequency_eV": 3.66, "rms_fermi_velocity_1e5_m_per_s": 7.72, "resistivity_times_mean_free_path_1e-16_ohm_m2": 31.3, "lowest_plasma_frequency_eV": 1.72, "highest_plasma_frequency_eV": 4.32, "resistivity_times_mean_free_path_along_best_axis_1e-16_ohm_m2": 22.9, "resistivity_times_mean_free_path_along_worst_axis_1e-16_ohm_m2": 118}, "ground_state": {"method": "r²SCAN", "program": "dft", "energy_above_hull_meV_per_atom": 0, "magnetic_order": "none"}, "notes_on_the_results": {"notes": ["The plasma frequency is 4.32 eV in the ab plane and 1.72 along c, with a root mean square of 3.66. On their own k-mesh, these sums have 0.23 states per eV and atom at the Fermi level.", "The resistivity times λ is 22.9 × 10⁻¹⁶ Ω m² in the ab plane and 118 along c, with a harmonic mean of 31.3."]}, "run_times": {"this_property": ["r²SCAN single point with band energies, 3 runs (5 atoms, 400 k-points): from 19 s (bands at 65 k-points) to 45 s (bands at 320 k-points) on 4 vCPUs (AMD EPYC), summing to 90 s.", "BoltzTraP2, band interpolation and Boltzmann transport, 2 runs (5 atoms, 4 bands): 7 s (153 irreducible k-points) and 8 s (65 irreducible k-points) on 4 vCPUs (AMD EPYC).", "Together these used 7.0 vCPU-minutes."]}}